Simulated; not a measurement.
{"property": "energy of slip along a plane", "host": "HfC", "host_structure": "rock-salt", "slip": "slip by 1/6[-1 -1 2] on (1 1 1)", "series": ["The slip by 1/6[-1 -1 2] on (1 1 1) in rock-salt crystals", "Slip in rock-salt HfC"], "definition": "It's the generalised stacking-fault energy: the excess over the perfect crystal, for each unit of area, as the crystal above a plane slips on that below. Its highest value is the unstable fault energy, and isn't a dislocation's Peierls barrier. On the straight path the atoms and the cell relax only along the normal. On the free path they also relax sideways, at right angles to the vector. No atom relaxes along the vector, and the plane keeps its smallest cell, so a lower route may exist.", "method": "r²SCAN, with plane waves and PAW, in a leaning periodic cell of 16 atoms with no vacuum, and one slip plane in its 21 Å. The learned potential PET-MAD mapped 77 shifts, up to 0.7 Å to either side of the straight path. Its lowest route gave the free path's starts. The plane waves faded out smoothly about a cutoff of 390 eV, with Gaussian smearing of 0.2 eV, and energies are taken to zero width. It was relaxed on 10×10×2 (generalised) k-points, and its energy is on 17×17×2 (generalised). The DFT code's search for lower electronic states ran on each final structure, and included magnetic ones. PBEsol, RPBE and LDA repeated the highest points and the end as single points on r²SCAN's structures, at 390, 390 and 390 eV. The structures were scaled by 0.993 for PBEsol, 1.008 for RPBE and 0.986 for LDA, which brings the pure host to that functional's own volume. There is no spin–orbit coupling, and no vibration or temperature. Neighbours are listed out to 2.83 Å, or to 1.22 times the nearest one's distance if that is more.", "known_errors": "The energy of slip hasn't been checked against measurements. Cells half as long again moved six curves' tops by 0.3% on average. A search on a wider grid, with about four times the points, found no lower unbroken path for any of 20 curves drawn at random.", "doubts": ["Some of these results are doubtful; see the notes after them."], "geometry_r2SCAN": {"vector_in_the_printed_cells_ang": [-1.641, -0.947, 0.0], "its_length_ang": 1.895, "gap_between_the_atomic_planes_ang": 1.34}, "straight_path": {"highest_energy_mJ_per_m2": {"r2SCAN": 2934, "PBEsol": 2921, "RPBE": 2695, "LDA": 3011}, "agreement": "The methods agree on the sign. They span 316, or 11% of their mean size.", "its_share_of_the_vector": 1.0, "remark": "The energy rises to the end, so no barrier holds the fault there.", "steepest_slope_r2SCAN_GPa": 26.76, "curve_r2SCAN": {"share_of_the_vector": [0.1, 0.2, 0.3, 0.4, 0.5, 0.6, 0.7, 0.8, 0.9, 1.0], "energy_mJ_per_m2": [169, 571, 1065, 1561, 2005, 2364, 2631, 2810, 2908, 2934], "restoring_stress_GPa": [16.46, 24.7, 26.76, 25.21, 21.38, 16.5, 11.62, 7.11, 3.05, 0.0], "expansion_along_the_normal_ang": [0.02, 0.06, 0.11, 0.16, 0.2, 0.22, 0.23, 0.23, 0.23, 0.23], "shortest_distance_across_the_plane_ang": ["Hf–C 2.27", "Hf–C 2.24", "Hf–C 2.24", "Hf–C 2.24", "Hf–C 2.25", "Hf–C 2.27", "Hf–C 2.29", "Hf–C 2.32", "Hf–C 2.36", "Hf–C 2.42"]}, "at_the_highest_point_r2SCAN": {"on_the_coarser_mesh_mJ_per_m2": 2915, "nearest_inequivalent_atoms": [{"element": "Hf", "height_ang": -3.43, "neighbours_ang": "3 C at 2.310, 3 C at 2.328", "bader_charge_e": 2.06}, {"element": "C", "height_ang": -2.08, "neighbours_ang": "3 Hf at 2.313, 3 Hf at 2.328", "bader_charge_e": -2.07}, {"element": "Hf", "height_ang": -0.75, "neighbours_ang": "3 C at 2.313, 3 C at 2.423", "bader_charge_e": 1.99}, {"element": "C", "height_ang": 0.75, "neighbours_ang": "3 Hf at 2.370, 3 Hf at 2.423, 1 C at 2.837", "bader_charge_e": -1.94}, {"element": "Hf", "height_ang": 2.18, "neighbours_ang": "3 C at 2.304, 3 C at 2.370", "bader_charge_e": 2.06}, {"element": "C", "height_ang": 3.49, "neighbours_ang": "3 Hf at 2.304, 3 Hf at 2.338", "bader_charge_e": -2.08}], "cell_ang": [[3.282, 0.0, 0.0], [1.641, 2.842, 0.0], [-1.641, 0.947, 21.661]], "atoms_ang": ["C 3.282 1.895 0.712", "Hf 1.641 0.947 2.050", "C 1.641 2.842 3.391", "Hf 3.282 1.895 4.723", "C 1.641 0.947 6.072", "Hf 1.641 2.842 7.394", "C 3.282 1.895 8.746", "Hf 1.641 0.947 10.073", "C 0.000 1.895 11.583", "Hf 1.641 0.947 13.007", "C 1.641 2.842 14.319", "Hf 0.000 1.895 15.689", "C 1.641 0.947 17.008", "Hf 1.641 2.842 18.364", "C 0.000 1.895 19.691", "Hf 1.641 0.947 21.038"]}}, "free_path": {"highest_energy_mJ_per_m2": {"r2SCAN": 2923, "PBEsol": 2915, "RPBE": 2685, "LDA": 3006}, "agreement": "The methods agree on the sign. They span 321, or 11% of their mean size.", "its_share_of_the_vector": 0.94, "curve_r2SCAN": {"share_of_the_vector": [0.1, 0.2, 0.3, 0.4, 0.5, 0.6, 0.7, 0.8, 0.9, 0.94, 1.0], "energy_mJ_per_m2": [170, 571, 1064, 1561, 2005, 2364, 2630, 2809, 2907, 2923, 2874], "restoring_stress_GPa": [16.45, 24.64, 26.74, 25.2, 21.37, 16.49, 11.61, 7.1, 3.03, 0.8, -9.15], "expansion_along_the_normal_ang": [0.02, 0.06, 0.11, 0.16, 0.2, 0.22, 0.23, 0.23, 0.23, 0.23, 0.24], "move_to_the_side_ang": [0.0, 0.0, 0.0, 0.0, 0.0, 0.0, 0.0, 0.0, -0.02, -0.15, -0.52], "shortest_distance_across_the_plane_ang": ["Hf–C 2.26", "Hf–C 2.24", "Hf–C 2.24", "Hf–C 2.24", "Hf–C 2.25", "Hf–C 2.27", "Hf–C 2.29", "Hf–C 2.31", "Hf–C 2.35", "Hf–C 2.31", "Hf–C 2.19"]}, "at_the_highest_point_r2SCAN": {"on_the_coarser_mesh_mJ_per_m2": 2911, "nearest_inequivalent_atoms": [{"element": "Hf", "height_ang": -3.44, "neighbours_ang": "2 C at 2.309, 1 C at 2.313, 2 C at 2.327, 1 C at 2.330", "bader_charge_e": 2.06}, {"element": "C", "height_ang": -2.08, "neighbours_ang": "1 Hf at 2.301, 1 Hf at 2.312, 2 Hf at 2.324, 2 Hf at 2.329", "bader_charge_e": -2.08}, {"element": "Hf", "height_ang": -0.76, "neighbours_ang": "1 C at 2.301, 2 C at 2.312, 1 C at 2.322, 1 C at 2.459, 1 C at 2.519", "bader_charge_e": 1.99}, {"element": "C", "height_ang": 0.76, "neighbours_ang": "1 Hf at 2.313, 1 Hf at 2.341, 1 Hf at 2.369, 1 Hf at 2.397, 1 Hf at 2.459, 1 Hf at 2.519", "bader_charge_e": -1.93}, {"element": "Hf", "height_ang": 2.18, "neighbours_ang": "1 C at 2.291, 1 C at 2.304, 1 C at 2.317, 1 C at 2.341, 1 C at 2.369, 1 C at 2.397", "bader_charge_e": 2.06}, {"element": "C", "height_ang": 3.49, "neighbours_ang": "1 Hf at 2.291, 1 Hf at 2.304, 1 Hf at 2.317, 2 Hf at 2.337, 1 Hf at 2.341", "bader_charge_e": -2.08}], "cell_ang": [[3.282, 0.0, 0.0], [1.641, 2.842, 0.0], [0.025, -1.71, 21.662]], "atoms_ang": ["C 3.265 1.923 0.704", "Hf 1.624 0.976 2.043", "C 3.265 0.029 3.384", "Hf 3.264 1.925 4.716", "C 1.623 0.978 6.065", "Hf 3.262 0.034 7.387", "C 3.264 1.925 8.740", "Hf 1.616 0.990 10.064", "C 1.661 -0.755 11.580", "Hf 1.641 1.174 13.002", "C 3.291 0.211 14.313", "Hf 1.648 -0.732 15.683", "C 1.650 1.159 17.002", "Hf 3.290 0.213 18.358", "C 1.650 -0.735 19.685", "Hf 1.649 1.160 21.032"]}}, "energy_at_the_straight_path's_end_mJ_per_m2": {"r2SCAN": 2934, "PBEsol": 2921, "RPBE": 2695, "LDA": 3011}, "perfect_crystal_r2SCAN": {"space_group": "Fm-3m (225)", "unstrained_cell_to_which_the_indices_refer": {"a_ang": 4.641, "b_ang": 4.641, "c_ang": 4.641, "alpha": 90.0, "beta": 90.0, "gamma": 90.0}, "bulk_modulus_at_fixed_shape_and_sites_GPa": 245, "atoms": [{"element": "C", "neighbours_ang": "6 Hf at 2.320", "bader_charge_e": -2.07}, {"element": "Hf", "neighbours_ang": "6 C at 2.320", "bader_charge_e": 2.07}]}, "notes_on_the_results": {"doubts": ["The free path ends 0.52 Å to one side of the vector, so it leads to another fault."]}, "run_times": ["r²SCAN relaxation of the perfect crystal, in the DFT code (2 atoms): 18 s on 8 vCPUs (AMD EPYC).", "a search of paths of slip on the learned potential PET-MAD (10 atoms): 26 s on 16 vCPUs (Intel Xeon).", "r²SCAN single points of the perfect crystal, in the DFT code (16 atoms): 374 s on 8 vCPUs (Intel Xeon).", "r²SCAN relaxations and single points along a slip, in the DFT code, 4 runs (16 atoms): 543 to 3,623 s each on 16 vCPUs (AMD EPYC, AMD EPYC 9755, Intel Xeon).", "PBEsol search for the perfect crystal's volume, in the DFT code (2 atoms): 9 s on 8 vCPUs (AMD EPYC 9755).", "PBEsol single points on r²SCAN's structures, in the DFT code (16 atoms): 352 s on 16 vCPUs (AMD EPYC 9755).", "RPBE search for the perfect crystal's volume, in the DFT code (2 atoms): 9 s on 8 vCPUs (AMD EPYC 9755).", "RPBE single points on r²SCAN's structures, in the DFT code (16 atoms): 432 s on 16 vCPUs (AMD EPYC).", "LDA search for the perfect crystal's volume, in the DFT code (2 atoms): 8 s on 8 vCPUs (AMD EPYC 9755).", "LDA single points on r²SCAN's structures, in the DFT code (16 atoms): 461 s on 16 vCPUs (Intel Xeon)."]}